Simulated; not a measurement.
{"formula": "Sc(NO3)3", "space_group": "P2_1/c", "property": "effective masses", "method": {"name": "r²SCAN+rVV10 without spin–orbit coupling or phonons, as the bare bands' conductivity masses, averaged over each edge's carriers at 300 K", "program": "The DFT code and BoltzTraP2 26.3.1"}, "notes": ["The layers lie in the bc plane.", "A carrier's mass is the harmonic mean over directions.", "The distance to the next band is the least at one k-point, among the states within 0.1 eV of the edge.", "Values are capped at 50 mₑ. A heavier mass is only rough, and the interpolation's noise can make it far too light.", "Coordinates of k are in the reciprocal axes of the conventional cell.", "The remaining notes are on the crystal's structure and ground state.", "The gap in r²SCAN+rVV10 is typically 20 to 30% too narrow, by our tests."], "caution": "Some of these results are doubtful; see the notes after them.", "structure": {"cell": {"a": 10.813, "b": 5.811, "c": 9.256, "beta": 96.69}, "sites": [["Sc", "4e", 0.2305, 0.1823, 0.2285], ["N", "4e", 0.0126, 0.1127, 0.6737], ["N", "4e", 0.2818, 0.7385, 0.2188], ["N", "4e", 0.3913, 0.2153, 1.0116], ["O", "4e", 0.0562, 0.252, 0.0861], ["O", "4e", 0.0828, 0.0674, 0.7886], ["O", "4e", 0.093, 0.5328, 0.8531], ["O", "4e", 0.2112, 0.6646, 0.6188], ["O", "4e", 0.2743, 0.2385, 0.9643], ["O", "4e", 0.3092, 0.5324, 0.2124], ["O", "4e", 0.3249, 0.6395, 0.8238], ["O", "4e", 0.412, 0.1577, 0.1434], ["O", "4e", 0.4714, 0.2528, 0.4339]], "relaxed_in": "r²SCAN+rVV10", "starting_structure": "a guess, made by putting other elements into another crystal's structure, and relaxing or resizing it with learned potentials"}, "values": {"electron_mass_mₑ": 4.1, "electron_masses_by_direction_mₑ": {"along b": 2.2, "along c": 4.0, "normal to the bc plane": "over 50"}, "electron_mass_within_layers_mₑ": 2.8, "electron_density_of_states_mass_mₑ": 4.1, "effective_density_of_conduction_states_at_300_K_per_cm3": 2.1e+20, "conduction_bottom_at": "zone-boundary point k = (0.5, 0, 0)", "distance_to_the_next_conduction_band_eV": 0.02, "hole_mass_mₑ": 8.9, "hole_masses_by_direction_mₑ": {"at 19° from a": 6.6, "along b": 9.6, "at 19° from the normal to the ab plane": 12}, "hole_mass_within_layers_mₑ": 10, "hole_density_of_states_mass_mₑ": 8.2, "effective_density_of_valence_states_at_300_K_per_cm3": 5.9e+20, "valence_top_at": "zone-boundary point k = (0.5, 0, 0)", "distance_to_the_next_valence_band_eV": 0.0}, "ground_state": {"method": "r²SCAN+rVV10", "program": "dft", "energy_above_hull_meV_per_atom": 0, "magnetic_order": "none"}, "notes_on_the_results": {"notes": ["Electrons, whose edge lies at the zone-boundary point k = (0.5, 0, 0): 2.16 mₑ along b, 3.99 along c and 68 normal to the bc plane, with a harmonic mean of 4.12. Within the layers the mass runs from 2.16 mₑ along b to 3.99 along c, with a harmonic mean of 2.81. Their density-of-states mass, with all bands and valleys, is 4.15 mₑ. At the edge's own wavevector, the next band lies 0.19 eV higher. Among the states within 0.1 eV of the edge, that vertical distance falls to about 0.02 eV."], "on_the_method": {"known_error": "We have no test on bands as narrow as its electrons' and holes', whose masses depend strongly on the functional, and whose real carriers often hop as small polarons."}}, "run_times": {"this_property": ["r²SCAN+rVV10 single point with band energies, 6 runs (52 atoms, 18 k-points): from 9 s (bands at 1 k-point) to 2.0 min (bands at 320 k-points) on 16 vCPUs (AMD EPYC), summing to 5.4 min.", "BoltzTraP2, band interpolation and Boltzmann transport (52 atoms, 16 bands, 312 irreducible k-points): 6 s on 4 vCPUs (AMD EPYC).", "Together these used 86 vCPU-minutes."]}}